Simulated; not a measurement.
{"series": "On chlorides, heavier halides and chlorinated surfaces, a metal atom takes 1 THF", "what_changes": "the surface", "about": "These values are gathered from the members' own records, and the series may have further members that aren't given here. A pair of members is compared in the methods that have both. The methods disagree on it if two put it in opposite orders, each by more than any stated margin, and it's otherwise too close to tell if one is within that margin. Signs are counted likewise. A percentage is null where the mean size is within the margin. Agreement between methods doesn't show that they're right.", "quantities": [{"quantity": "the energy to take up the last ligand, in eV"}, {"quantity": "the energy for the atom to leave with its ligands, in eV"}, {"quantity": "the energy of the whole removal from this site, in eV"}, {"quantity": "the energy of the whole removal from the bulk crystal, in eV", "methods_and_checks": ["A model of a step in thermal atomic layer etching. Materials and reagents are varied systematically, so this pair needn't be a known or workable etch. Each value is the energy of its equation's right side less the left, so a large positive one is a very unfavourable step. What isn't in square brackets is a gas. Each gas is the one written molecule, though some would condense or form dimers, as those of Al and Ga do strongly. Plane-wave PAW DFT, with no zero-point terms. Learned potentials proposed the structures, r²SCAN+rVV10 converged them, and any other method is a single point on those. RPBE has no dispersion term, so can put a state that dispersion binds, as it does a large adsorbed molecule, far too high. This sort of step hasn't been checked against measurements on surfaces. With two or more ligands on the atom, one search alone can miss a far lower form. "], "members": [{"member": "AgCl(100)", "note": "[Ag's share of the crystal] + THF → AgCl(THF). It doesn't depend on the face. Its own record lists a doubt.", "r²SCAN+rVV10": 1.4, "HSE06-D3(BJ)": 1.48, "rev-vdW-DF2": 1.06, "RPBE": 0.37, "ωB97M-V": 1.41}, {"member": "CoCl₂(10-14)", "note": "[Co's share of the crystal] + THF → CoCl₂(THF). It doesn't depend on the face.", "r²SCAN+rVV10": 1.25, "HSE06-D3(BJ)": 1.36, "rev-vdW-DF2": 1.0, "RPBE": 0.23, "ωB97M-V": 1.35}, {"member": "CoCl₂(10-14) with one added CoCl₂ unit", "note": "[Co's share of the crystal] + THF → CoCl₂(THF). It doesn't depend on the face.", "r²SCAN+rVV10": 1.25, "HSE06-D3(BJ)": 1.36, "rev-vdW-DF2": 1.0, "RPBE": 0.23, "ωB97M-V": 1.35}, {"member": "CuCl(110)", "note": "[Cu's share of the crystal] + THF → CuCl(THF). It doesn't depend on the face. Its own record lists a doubt.", "r²SCAN+rVV10": 1.0, "HSE06-D3(BJ)": 1.17, "rev-vdW-DF2": 0.76, "RPBE": 0.21, "ωB97M-V": 0.93}, {"member": "CuCl₂(001)", "note": "[Cu's share of the crystal] + THF → CuCl₂(THF). It doesn't depend on the face.", "r²SCAN+rVV10": 1.0, "HSE06-D3(BJ)": 1.07, "rev-vdW-DF2": 0.88, "RPBE": 0.18}, {"member": "LaCl₃(10-10)", "note": "[La's share of the crystal] + THF → LaCl₃(THF). It doesn't depend on the face.", "r²SCAN+rVV10": 2.14, "HSE06-D3(BJ)": 2.33, "rev-vdW-DF2": 1.92, "RPBE": 0.63, "ωB97M-V": 2.4}, {"member": "MgCl₂(10-14)", "note": "[Mg's share of the crystal] + THF → MgCl₂(THF). It doesn't depend on the face.", "r²SCAN+rVV10": 1.35, "HSE06-D3(BJ)": 1.47, "rev-vdW-DF2": 1.19, "RPBE": 0.57, "ωB97M-V": 1.37}, {"member": "MnCl₂(10-14)", "note": "[Mn's share of the crystal] + THF → MnCl₂(THF). It doesn't depend on the face.", "r²SCAN+rVV10": 1.24, "HSE06-D3(BJ)": 1.41, "rev-vdW-DF2": 0.98, "RPBE": 0.27, "ωB97M-V": 1.38}, {"member": "NiCl₂(10-14)", "note": "[Ni's share of the crystal] + THF → NiCl₂(THF). It doesn't depend on the face.", "r²SCAN+rVV10": 1.55, "HSE06-D3(BJ)": 1.55, "rev-vdW-DF2": 1.31, "RPBE": 0.49, "ωB97M-V": 1.52}, {"member": "NiCl₂(10-14) with one added NiCl₂ unit", "note": "[Ni's share of the crystal] + THF → NiCl₂(THF). It doesn't depend on the face.", "r²SCAN+rVV10": 1.55, "HSE06-D3(BJ)": 1.55, "rev-vdW-DF2": 1.31, "RPBE": 0.49, "ωB97M-V": 1.52}, {"member": "α-PdCl₂(110)", "note": "[Pd's share of the crystal] + THF → PdCl₂(THF). It doesn't depend on the face.", "r²SCAN+rVV10": 1.68, "HSE06-D3(BJ)": 1.82, "rev-vdW-DF2": 1.5, "RPBE": 0.75}, {"member": "δ-ZnCl₂(100)", "note": "[Zn's share of the crystal] + THF → ZnCl₂(THF). It doesn't depend on the face.", "r²SCAN+rVV10": 0.75, "HSE06-D3(BJ)": 0.83, "rev-vdW-DF2": 0.61, "RPBE": 0.08, "ωB97M-V": 0.73}], "agreement": {"margin": 0.03, "all methods but RPBE": {"on_each_member's_sign": {"agree": 12, "disagree": 0}, "on_each_pair's_order": {"agree": 56, "disagree": 2, "too_close_to_tell": 8}}, "all methods": {"on_each_member's_sign": {"agree": 12, "disagree": 0}, "on_each_pair's_order": {"agree": 51, "disagree": 5, "too_close_to_tell": 10}}, "HSE06-D3(BJ) against r²SCAN+rVV10": {"on_each_member's_sign": {"agree": 12, "disagree": 0}, "on_each_pair's_order": {"agree": 60, "disagree": 0, "too_close_to_tell": 6}, "mean_difference": 0.103, "mean_absolute_difference_as_percent_of_the_mean_size": 7.7, "mean_absolute_difference_in_changes_between_members_as_percent_of_their_mean_size": 17.3}, "rev-vdW-DF2 against r²SCAN+rVV10": {"on_each_member's_sign": {"agree": 12, "disagree": 0}, "on_each_pair's_order": {"agree": 60, "disagree": 1, "too_close_to_tell": 5}, "mean_difference": -0.22, "mean_absolute_difference_as_percent_of_the_mean_size": 16.3, "mean_absolute_difference_in_changes_between_members_as_percent_of_their_mean_size": 16.6}, "ωB97M-V against r²SCAN+rVV10": {"on_each_member's_sign": {"agree": 10, "disagree": 0}, "on_each_pair's_order": {"agree": 37, "disagree": 0, "too_close_to_tell": 8}, "mean_difference": 0.048, "mean_absolute_difference_as_percent_of_the_mean_size": 5.8, "mean_absolute_difference_in_changes_between_members_as_percent_of_their_mean_size": 28.1}, "RPBE against r²SCAN+rVV10": {"on_each_member's_sign": {"agree": 12, "disagree": 0}, "on_each_pair's_order": {"agree": 55, "disagree": 4, "too_close_to_tell": 7}, "mean_difference": -0.972, "mean_absolute_difference_as_percent_of_the_mean_size": 72.2, "mean_absolute_difference_in_changes_between_members_as_percent_of_their_mean_size": 54.9}}}]}